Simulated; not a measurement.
{"material": "P-3m1 SiTe₂(01-11) on Pnma CaH₂(011)", "family": "metals on semiconductors and insulators", "design": {"substrate": "CaH2", "film": "SiTe2", "fit": 1}, "method": "One abrupt interface between two stoichiometric slabs in vacuum, at 0 K, with the film strained to the substrate. Indices are on the axes of each space group's standard setting. Each crystal was relaxed beforehand in r²SCAN+rVV10 in VASP. The learned potential PET-MAD ranked its faces and endings, and with D3 chose the arrangement, and but for magnetic metals and some other magnets set the film's thinning and inner displacements and each slab's far face, which DFT holds as they are. r²SCAN+rVV10 in our DFT code (PAW, 480 eV, dipole correction) relaxed up to 6 Å on each side of the interface, and the same atoms of each slab alone, for up to three pairs of endings. The values are those of the pair with the highest work of separation less the cost of its two cuts, which is the potential's less what the bare slabs gain in DFT. Band edges are those of the unstrained bulk crystals in HSE06, plus any spin–orbit shift from r²SCAN in VASP, lined up by the atoms' potentials in each slab's middle, and followed to the interface along any field there.", "check_against_measurements": {"summary": "The barriers were compared with published measurements on 249 pairs, whatever face was measured and with a pair's two barriers related by its measured gap, and were 0.45 eV off for electrons and 0.53 for holes (root mean square), with the largest misses on wide gaps. Their differences between two substrates under one metal beat predicting none, though for electrons only narrowly without the gaps of over 5 eV, but those between two metals on one substrate didn't: they were 0.44 eV off against 0.38, though 70% of those measured at 0.2 eV or more had the right sign. The works were compared with those of 62 pairs, mostly from liquid drops on ceramics or glass and then raised by 28% (the median by which the solid metals' calculated surface energies exceed their liquids' measured surface tensions), and were 0.76 J/m² too high on average, most of all on nitrides, SiC and diamond, and their differences were worse than predicting none (1.04 against 0.54 J/m²). The dipole is unchecked. Where two metals' barriers were calculated to differ by 0.65 eV or more, the measured difference was typically a third of that, so a ranking of metals is the calculation's, and may not hold in real contacts. The 25 electron barriers that were calculated at 0.6 eV or less, with 1.5 eV or more for holes, were 0.5 eV too low on average. About a fifth of the library was added after this comparison: most of its magnets, ordered alloys and semimetals, every crystal of over 24 atoms, and those with Pr, Nd or a noble gas. Eleven electron barriers with those metals, seven of them Cr's, were then 0.77 eV off, or 0.43 without Cr on BN, which was 2.2 eV too low. Three more were stopped unfinished.", "properties": {"electron barrier": {"bar": "missed, with an error in a change of substrate of 0.63 eV, against a bar of 0.40 and 1.31 for predicting no change", "least_change_taken_as_resolved": "0.65 eV"}, "hole barrier": {"bar": "missed, with an error in a change of substrate of 0.80 eV, against a bar of 0.40 and 1.71 for predicting no change", "least_change_taken_as_resolved": "0.8 eV"}}, "failed": {"a barrier's change between two metals on one substrate": "an error of 0.44 eV, against a bar of 0.40 and 0.38 for predicting no change", "work of separation": "an error in a change of 1.04 J/m², against a bar of 0.45 and 0.54 for predicting no change"}}, "known_limit": "Against measurements of liquid metals on crystals with a gap, this method's works of separation did worse than predicting no change. They are those of ideal, clean faces, and can be many times the measured ones, above all on diamond, SiC and nitrides.", "warnings": ["Nothing tests how far the two crystals would react in time, or whether this interface could be grown. Other faces, endings or oxygen contents can give very different values."], "caution": "Some of these results are doubtful; see the notes after them.", "substrate": {"formula": "CaH2", "space_group": "Pnma", "lattice_lengths_A": [5.885, 3.543, 6.763], "face": "(011)", "cells_in_the_ending": 1, "outer_planes_before_relaxing": "H₂, Ca₂H₂ at 0.8 Å, Ca₂H₂ at 1.8 Å, H₂ at 2.7 Å", "on_the_relaxed_bare_face": "each element's outermost atom lies at a depth of 0.0 Å for H and 0.7 Å for Ca", "hse06_gap_eV": 4.13, "r2scan_rvv10_gap_without_spin_orbit_coupling_eV": 3.54, "spin_orbit_coupling_included": false, "bare_ionisation_energy_eV": 5.63, "bare_electron_affinity_eV": 1.5}, "film": {"formula": "SiTe2", "space_group": "P-3m1", "lattice_lengths_A": [3.786, 3.786, 6.783], "face": "(01-11)", "cells_in_the_ending": 1, "outer_planes_before_relaxing": "SiTe, Te at 0.6 Å, SiTe at 3.1 Å", "on_the_relaxed_bare_face": "each element's outermost atom lies at a depth of 0.0 Å for Te and 0.9 Å for Si", "note": "The lattice lengths are the unstrained crystal's, and the bare levels the strained film's.", "bare_work_function_eV": 4.35}, "fit": "3 cells of SiTe₂(01-11) on 2 of CaH₂(011), with [1-101] along [11-1], in 89.9 Å² and 180 atoms; the film is strained by +3.6% and +1.4% in the plane and −2.1% along its normal", "values": {"electron_barrier_eV": 2.51, "hole_barrier_eV": 1.62, "work_of_separation_J_per_m2": 0.42, "shortest_distance_across_A": 1.58, "interface_dipole_eV": 0.35}, "standard_errors": {}, "definitions": {"electron_barrier_eV": "The substrate's conduction edge less the Fermi level.", "hole_barrier_eV": "The Fermi level less the substrate's valence edge.", "work_of_separation_J_per_m2": "The energy to part the interface into two relaxed slabs, with the film still strained.", "shortest_distance_across_A": "The shortest distance between an atom of the substrate and one of the film.", "interface_dipole_eV": "How far joining raises the film's levels against the substrate's, from where a common vacuum level puts them."}, "search": ["the learned potential PET-MAD, with D3's dispersion, relaxed 32 placings, and has a work of separation of 0.46 J/m² for this one", "CaH₂ ends, before relaxing and in one cell of its face, in H₂, Ca₂H₂ at 0.8 Å, Ca₂H₂ at 1.8 Å, H₂ at 2.7 Å", "SiTe₂ ends, before relaxing and in one cell of its face, in SiTe, Te at 0.6 Å, SiTe at 3.1 Å"], "other_endings": [], "bonding": "shortest distance across 1.58 Å (Si–H, the film's atom first); contacts within 1.17 times their covalent radii and 0.7 Å of both atoms' shortest: Si–H 1.1 per nm² at 1.58 Å, Te–Ca 8.9 per nm² at 3.16–3.64 Å", "structure": {"cell_A": [[5.885, 7.635, 0.0], [-5.885, 7.635, 0.0], [0.0, 0.0, 44.8]], "symbols": "H H H H Ca Ca Ca Ca H H H H H H H H Ca Ca Ca Ca H H H H H H H H Ca Ca Ca Ca H H H H H H H H Ca Ca Ca Ca H H H H H H H H Ca Ca Ca Ca H H H H H H H H Ca Ca Ca Ca H H H H H H H H Ca Ca Ca Ca H H H H H H H H Ca Ca Ca Ca H H H H H H H H Ca Ca Ca Ca H H H H H H H H Ca Ca Ca Ca H H H H H H H H Ca Ca Ca Ca H H H H H H H H Ca Ca Ca Ca H H H H Te Si Te Te Si Te Te Si Te Te Si Te Te Si Te Te Si Te Te Si Te Te Si Te Te Si Te Te Si Te Te Si Te Te Si Te", "substrate_atoms": 144, "positions_from_the_learned_potential_A": [[-0.47, 9.86, 7.23], [3.4, 6.04, 7.23], [0.93, 4.42, 7.71], [-3.87, 8.23, 7.71], [-1.61, 8.08, 7.96], [-1.33, 11.89, 7.96], [1.36, 2.46, 8.73], [1.59, 6.28, 8.73], [-0.64, 13.85, 8.85], [-2.3, 10.03, 8.85], [0.0, 0.92, 9.77], [2.94, 4.73, 9.77], [-0.2, 11.47, 10.12], [-2.75, 7.65, 10.13], [0.9, 6.16, 10.9], [-3.84, 9.98, 10.9], [-1.59, 9.77, 11.03], [4.53, 5.95, 11.03], [1.55, 4.28, 11.88], [-4.49, 8.1, 11.88], [-0.86, 7.88, 12.05], [-2.08, 11.69, 12.05], [0.16, 2.59, 12.79], [2.78, 6.41, 12.79], [-0.16, 13.15, 13.26], [-2.78, 9.34, 13.26], [-5.04, 7.85, 14.04], [2.1, 4.03, 14.04], [-1.53, 11.43, 14.16], [4.47, 7.61, 14.16], [1.53, 5.96, 15.03], [1.41, 2.14, 15.03], [-0.85, 9.54, 15.15], [3.79, 5.72, 15.15], [0.16, 4.23, 15.93], [-3.1, 8.05, 15.93], [-0.16, 14.8, 16.4], [-2.78, 10.98, 16.4], [0.85, 1.86, 17.18], [2.1, 5.68, 17.18], [-1.53, 13.07, 17.3], [-1.41, 9.25, 17.3], [1.53, 7.6, 18.17], [1.41, 3.79, 18.17], [-0.85, 11.18, 18.29], [3.79, 7.36, 18.29], [0.16, 5.88, 19.07], [-3.1, 9.7, 19.07], [-0.16, 8.81, 19.54], [3.1, 4.99, 19.54], [0.85, 3.52, 20.28], [2.09, 7.33, 20.26], [4.34, 7.11, 20.44], [-1.39, 10.93, 20.45], [-4.33, 9.28, 21.34], [1.37, 5.44, 21.29], [-0.83, 12.87, 21.43], [-2.08, 9.03, 21.43], [0.18, 7.54, 22.14], [2.76, 3.75, 22.17], [-0.06, 10.47, 22.5], [3.03, 6.68, 22.49], [0.69, 5.13, 23.42], [-3.64, 9.03, 23.51], [-1.44, 8.81, 23.58], [-1.51, 12.75, 23.56], [1.69, 3.36, 24.48], [1.32, 7.08, 24.29], [4.97, 6.98, 24.59], [-1.89, 10.78, 24.53], [0.32, 1.61, 24.88], [2.6, 5.4, 24.82], [-0.47, 2.23, 7.23], [-2.48, 6.04, 7.23], [0.93, 12.05, 7.71], [2.02, 8.23, 7.71], [4.27, 8.08, 7.96], [-1.33, 4.26, 7.96], [1.36, 10.09, 8.73], [-4.3, 6.28, 8.73], [-0.64, 6.22, 8.85], [3.59, 10.03, 8.85], [0.0, 8.55, 9.77], [-2.94, 4.73, 9.77], [-0.2, 3.83, 10.12], [3.14, 7.65, 10.13], [0.9, 13.8, 10.9], [2.05, 9.98, 10.9], [-1.59, 2.13, 11.03], [-1.35, 5.95, 11.03], [1.55, 11.91, 11.88], [1.39, 8.1, 11.88], [5.03, 7.88, 12.05], [-2.08, 4.06, 12.05], [0.16, 10.23, 12.79], [-3.1, 6.41, 12.79], [-0.16, 5.52, 13.26], [3.1, 9.34, 13.26], [0.85, 7.85, 14.04], [2.1, 11.67, 14.04], [-1.53, 3.79, 14.16], [-1.41, 7.61, 14.16], [-4.35, 5.96, 15.03], [1.41, 9.78, 15.03], [-0.85, 1.9, 15.15], [-2.1, 5.72, 15.15], [0.16, 11.87, 15.93], [2.78, 8.05, 15.93], [-0.16, 7.16, 16.4], [3.1, 10.98, 16.4], [0.85, 9.5, 17.18], [-3.79, 5.68, 17.18], [-1.53, 5.44, 17.3], [4.47, 9.25, 17.3], [-4.35, 7.6, 18.17], [1.41, 11.42, 18.17], [-0.85, 3.55, 18.29], [-2.1, 7.36, 18.29], [0.16, 13.51, 19.07], [2.78, 9.7, 19.07], [-0.16, 1.17, 19.54], [-2.78, 4.99, 19.54], [0.87, 11.17, 20.29], [-3.8, 7.34, 20.32], [-1.55, 7.11, 20.44], [-1.4, 3.29, 20.44], [1.57, 9.25, 21.26], [1.4, 13.08, 21.35], [-0.91, 5.23, 21.43], [3.81, 9.04, 21.4], [-5.7, 7.56, 22.25], [2.75, 11.35, 22.21], [-0.17, 2.91, 22.53], [-2.9, 6.65, 22.7], [0.82, 12.85, 23.65], [2.24, 8.94, 23.42], [4.43, 8.92, 23.56], [-1.5, 4.98, 23.6], [1.41, 10.78, 24.31], [-4.6, 7.26, 24.54], [-0.9, 6.86, 24.53], [-2.27, 3.14, 24.66], [0.33, 9.01, 24.84], [-2.93, 5.58, 25.57], [3.44, 5.22, 37.57], [-0.48, 11.55, 36.59], [-0.51, 9.14, 37.26], [-0.47, 11.29, 34.04], [-0.49, 8.92, 34.74], [1.48, 7.44, 34.05], [-0.75, 9.55, 30.58], [1.25, 8.1, 30.01], [-2.64, 5.79, 29.94], [1.18, 7.71, 27.53], [-0.81, 13.02, 28.26], [1.11, 11.6, 27.37], [1.48, 12.86, 37.57], [-2.45, 3.91, 36.59], [3.41, 9.14, 37.26], [-2.43, 3.65, 34.04], [3.44, 8.92, 34.74], [5.41, 7.44, 34.05], [3.24, 9.54, 30.68], [5.18, 8.11, 29.86], [1.14, 5.73, 30.85], [5.09, 7.72, 27.36], [-2.72, 5.6, 27.18], [-0.61, 4.07, 26.99], [-0.49, 5.22, 37.57], [1.48, 3.91, 36.59], [-4.44, 9.14, 37.26], [1.49, 3.65, 34.04], [-4.41, 8.92, 34.74], [-2.44, 7.44, 34.05], [1.28, 1.89, 30.56], [-2.67, 8.18, 29.55], [-0.71, 13.4, 30.75], [-2.58, 8.14, 26.96], [1.13, 5.35, 28.36], [-2.78, 11.57, 27.62]], "relaxed_positions_A": [[-0.47, 9.86, 7.23], [3.4, 6.04, 7.23], [0.93, 4.42, 7.71], [-3.87, 8.23, 7.71], [-1.61, 8.08, 7.96], [-1.33, 11.89, 7.96], [1.36, 2.46, 8.73], [1.59, 6.28, 8.73], [-0.64, 13.85, 8.85], [-2.3, 10.03, 8.85], [0.0, 0.92, 9.77], [2.94, 4.73, 9.77], [-0.2, 11.47, 10.12], [-2.75, 7.65, 10.13], [0.9, 6.16, 10.9], [-3.84, 9.98, 10.9], [-1.59, 9.77, 11.03], [4.53, 5.95, 11.03], [1.55, 4.28, 11.88], [-4.49, 8.1, 11.88], [-0.86, 7.88, 12.05], [-2.08, 11.69, 12.05], [0.16, 2.59, 12.79], [2.78, 6.41, 12.79], [-0.16, 13.15, 13.26], [-2.78, 9.34, 13.26], [-5.04, 7.85, 14.04], [2.1, 4.03, 14.04], [-1.53, 11.43, 14.16], [4.47, 7.61, 14.16], [1.53, 5.96, 15.03], [1.41, 2.14, 15.03], [-0.85, 9.54, 15.15], [3.79, 5.72, 15.15], [0.16, 4.23, 15.93], [-3.1, 8.05, 15.93], [-0.16, 14.8, 16.4], [-2.78, 10.98, 16.4], [0.85, 1.86, 17.18], [2.1, 5.68, 17.18], [-1.53, 13.07, 17.3], [-1.41, 9.25, 17.3], [1.53, 7.6, 18.17], [1.41, 3.79, 18.17], [-0.85, 11.18, 18.29], [3.79, 7.36, 18.29], [0.16, 5.88, 19.07], [-3.1, 9.7, 19.07], [-0.16, 8.81, 19.54], [3.1, 4.99, 19.54], [0.85, 3.51, 20.29], [2.09, 7.31, 20.27], [4.34, 7.1, 20.44], [-1.38, 10.92, 20.45], [-4.33, 9.27, 21.33], [1.36, 5.42, 21.29], [-0.82, 12.86, 21.45], [-2.09, 9.03, 21.42], [0.18, 7.52, 22.17], [2.76, 3.74, 22.2], [-0.05, 10.43, 22.5], [3.03, 6.67, 22.5], [0.69, 5.11, 23.45], [-3.64, 9.02, 23.53], [-1.44, 8.82, 23.56], [-1.5, 12.78, 23.57], [1.72, 3.36, 24.48], [1.3, 7.07, 24.29], [4.97, 7.01, 24.64], [-1.86, 10.8, 24.52], [0.33, 1.62, 24.89], [2.61, 5.42, 24.86], [-0.47, 2.23, 7.23], [-2.48, 6.04, 7.23], [0.93, 12.05, 7.71], [2.02, 8.23, 7.71], [4.27, 8.08, 7.96], [-1.33, 4.26, 7.96], [1.36, 10.09, 8.73], [-4.3, 6.28, 8.73], [-0.64, 6.22, 8.85], [3.59, 10.03, 8.85], [0.0, 8.55, 9.77], [-2.94, 4.73, 9.77], [-0.2, 3.83, 10.12], [3.14, 7.65, 10.13], [0.9, 13.8, 10.9], [2.05, 9.98, 10.9], [-1.59, 2.13, 11.03], [-1.35, 5.95, 11.03], [1.55, 11.91, 11.88], [1.39, 8.1, 11.88], [5.03, 7.88, 12.05], [-2.08, 4.06, 12.05], [0.16, 10.23, 12.79], [-3.1, 6.41, 12.79], [-0.16, 5.52, 13.26], [3.1, 9.34, 13.26], [0.85, 7.85, 14.04], [2.1, 11.67, 14.04], [-1.53, 3.79, 14.16], [-1.41, 7.61, 14.16], [-4.35, 5.96, 15.03], [1.41, 9.78, 15.03], [-0.85, 1.9, 15.15], [-2.1, 5.72, 15.15], [0.16, 11.87, 15.93], [2.78, 8.05, 15.93], [-0.16, 7.16, 16.4], [3.1, 10.98, 16.4], [0.85, 9.5, 17.18], [-3.79, 5.68, 17.18], [-1.53, 5.44, 17.3], [4.47, 9.25, 17.3], [-4.35, 7.6, 18.17], [1.41, 11.42, 18.17], [-0.85, 3.55, 18.29], [-2.1, 7.36, 18.29], [0.16, 13.51, 19.07], [2.78, 9.7, 19.07], [-0.16, 1.17, 19.54], [-2.78, 4.99, 19.54], [0.88, 11.16, 20.3], [-3.81, 7.33, 20.33], [-1.55, 7.11, 20.43], [-1.4, 3.29, 20.43], [1.58, 9.23, 21.26], [1.4, 13.07, 21.35], [-0.91, 5.23, 21.43], [3.82, 9.04, 21.41], [-5.7, 7.55, 22.28], [2.75, 11.32, 22.24], [-0.18, 2.92, 22.55], [-2.91, 6.63, 22.73], [0.83, 12.84, 23.68], [2.24, 8.92, 23.45], [4.43, 8.95, 23.57], [-1.49, 4.96, 23.58], [1.39, 10.76, 24.31], [-4.59, 7.27, 24.51], [-0.94, 6.86, 24.57], [-2.29, 3.16, 24.71], [0.31, 8.99, 24.86], [-2.91, 5.54, 25.61], [3.39, 5.07, 37.6], [-0.53, 11.4, 36.61], [-0.56, 8.99, 37.29], [-0.51, 11.14, 34.06], [-0.53, 8.77, 34.77], [1.44, 7.29, 34.07], [-0.76, 9.56, 30.62], [1.24, 8.09, 30.05], [-2.7, 5.81, 29.89], [1.23, 7.68, 27.58], [-0.8, 13.01, 28.26], [1.08, 11.58, 27.35], [1.43, 12.71, 37.6], [-2.49, 3.77, 36.61], [3.36, 8.99, 37.29], [-2.48, 3.51, 34.06], [3.39, 8.77, 34.77], [5.36, 7.29, 34.07], [3.23, 9.53, 30.74], [5.18, 8.1, 29.92], [1.09, 5.71, 30.88], [5.14, 7.74, 27.41], [-2.72, 5.6, 27.18], [-0.62, 4.05, 27.0], [-0.53, 5.07, 37.6], [1.43, 3.77, 36.61], [-4.48, 8.99, 37.29], [1.45, 3.51, 34.06], [-4.46, 8.77, 34.77], [-2.49, 7.29, 34.07], [1.28, 1.9, 30.61], [-2.69, 8.22, 29.53], [-0.71, 13.36, 30.75], [-2.52, 8.15, 26.96], [1.13, 5.31, 28.38], [-2.78, 11.54, 27.65]], "largest_force_eV_per_A": 0.061}, "notes_on_the_results": {"warnings": ["The joined cell has rearranged, moving an atom of Te in SiTe₂ by 2.0 Å, and another search could end elsewhere.", "Alone, the slab of SiTe₂ has rearranged, moving an atom of Si by 1.8 Å, much as in the joined cell. Its bare levels are that slab's, and the work is measured against it.", "In the joined cell, through much of the slab of SiTe₂, some distances between neighbours have changed by about 0.4 Å beyond any strain, so it may no longer have the structure that is named."]}, "run_times": ["structure search with the learned potential PET-MAD and D3 (180 atoms): 471 s on 16 vCPUs (AMD EPYC).", "r²SCAN+rVV10 potentials and edges of a bulk crystal in our DFT code (12 atoms): 4 s on 16 vCPUs (AMD EPYC).", "HSE06 band edges of a bulk crystal in our DFT code (12 atoms): 5 s on 16 vCPUs (AMD EPYC).", "r²SCAN+rVV10 relaxation of a slab in our DFT code, 3 runs (36 to 180 atoms): 72 to 286 s each on 16 vCPUs (AMD EPYC, Intel Xeon).", "r²SCAN+rVV10 single point of a slab in our DFT code, 3 runs (36 to 180 atoms): 113 to 368 s each on 16 vCPUs (Intel Xeon)."]}